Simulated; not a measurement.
{"reaction": "ScBr3 + SiH2 → Sc(SiH2Br)Br2", "what": "Insertion in the gas: SiH2 inserts into the Sc–Br bond.", "about": "One reaction of two uncharged molecules in the gas. The first is a precursor for atomic layer or chemical vapour deposition, a fragment of one or the product of its earlier exchanges, and the other a co-reactant, etchant, by-product or radical that it may meet. Such reactions run where doses overlap, and are only analogues of those on a surface. The reaction was listed by rule, so the same pair may react faster in another way, and its molecules may never have been made. Each is taken as a monomer, though some, such as BH3 and many of Al's, dimerise. Formulas show which atoms are joined, and no multiple bonds.", "method": {"program": "PySCF 2.15.1, in Gaussian basis sets with density fitting. Elements beyond Kr have scalar-relativistic core potentials, and lighter ones no relativity.", "search": "The learned potential OrbMol-v2 searched each molecule's shapes, conformers and spins. It sought the path from random guesses with the bonds half made, and by drawing the free molecules together, and followed each saddle down on both sides. Isomers of one complex are taken to interconvert freely.", "structures": "The lowest few forms of each molecule and the lowest path's saddles were relaxed in ωB97X-D3(BJ), in def2-TZVP with def2-SVP on C and H. So were that path's intermediates, and the reactants' complex and the deepest one where the potential binds them by over 34 kJ/mol, in one whole spin. That functional also gave the harmonic vibrations (by finite differences), the dipoles, the Mayer bond orders and the Hirshfeld charges, whose free atoms are spherical, spin-restricted Hartree–Fock ones.", "energies": "Single points on those structures in def2-TZVPD, with no counterpoise correction. ωB97M-V is the main method, and each molecule has the spin that is lowest in it. Open shells are unrestricted, and so is a singlet saddle, pair's complex or molecule with a partly filled d shell, where ωB97X-D3(BJ) finds that lower. Those states were tested for stability only in that functional, from which the others start. The d⁰ molecules of Cr, Ru and Os were tested too, unless a doubt says otherwise, but are taken as open shells only where all four functionals prefer that by 8 kJ/mol or more, since exact exchange favours it. Other singlet molecules are restricted and untested. r²SCAN has no exact exchange, and usually puts barriers too low. Spin–orbit coupling is left out, but for the levels of free O, OH and halogen atoms, which are from separate first-order PBE0 runs in our DFT code.", "CCSD(T)": "On restricted Hartree–Fock orbitals with a frozen core, in def2-TZVPP, plus MP2's change on going to def2-QZVPP. It isn't extrapolated to a complete basis. Transition metals' outer s and p shells, and the d shells of Ga to Br and In to I, are correlated in these valence bases with no counterpoise correction, which overbinds their saddles and complexes (by up to 26 kJ/mol, or 39%, in a few tests in MP2).", "thermal_terms": "Ideal gases at 1 bar, of rigid rotors with unscaled harmonic vibrations, each in one conformer. The entropy of modes under about 100 cm⁻¹ is damped by Grimme's formula. All the methods share these terms.", "rates": "Transition-state theory from the free reactants over each saddle, with Eckart's tunnelling. That is in series with their meeting, as hard spheres 5 Å across, and with the products' parting, by detailed balance with such a meeting (or for a single product, with its falling apart at kT/h). They're forward rates, in the limit of high pressure, with any complex in a steady state. An error of 10 kJ/mol changes one eightfold at 300 °C. The shared entropies' error can be tenfold too, and isn't in the spread."}, "known_errors": ["Against measurements on small molecules, ωB97M-V missed three of our five marks. Its reaction enthalpies are off by 7 kJ/mol on average (8%) in 27 cases with no transition metal, which passed, and by 20 (24%) in 14 with one, which missed. Its 16 rates of abstraction are off threefold on average, which passed. Its 12 other rates are off twentyfold, and their changes between like cases by 106%, which missed. The worst are its only two of transition metals: Ti(NMe2)4 with NH3 is ten million times too slow, for no known reason, and Fe(CO)4 with H2, which changes spin, 20,000 times too fast. Its 20 activation energies are off by 7 kJ/mol (42%), which missed. In that order CCSD(T), which lacks that Ti case, is off by 6%, 16%, elevenfold, eightfold and 21%. Four more cases have no calculated rate. Nearly all the rates are of silanes and germanes, and none is of Mo, W, Ru, Rh or Ir, nor of an exchange between centres, a silylation, an addition to an oxo or a transfer of O.", "In 47 random cases with a rate, most of them small, a separate search from other random starts gave one over ten times higher in 1 (2%), by 300,000 times, and over ten times lower in 2.", "DFT refines only the potential's lowest saddle for a stage, unless that fails. "], "molecules": {"ScBr3": {"spin": "singlet", "reacting_bonds": ["Sc–Br 2.41 Å, order 1.12"], "charges_e": ["Sc +0.59"], "dipole_D": 0.01, "symmetry_number": 6}, "SiH2": {"spin": "singlet", "dipole_D": 0.27, "symmetry_number": 2}, "Sc(SiH2Br)Br2": {"spin": "singlet", "reacting_bonds": ["Sc–Si 2.62 Å, order 0.74", "Si–Br 2.41 Å, order 0.73"], "charges_e": ["Sc +0.40", "Si +0.16"], "dipole_D": 2.56, "symmetry_number": 1}}, "the_parted_bond_in_the_product": "Sc–Br 2.60 Å, order 0.58", "reaction_enthalpy_at_298_K_kJ_mol": {"ωB97M-V": -165.4, "PW6B95-D3(BJ)": -178.4, "PBE0-D3(BJ)": -187.4, "r²SCAN-D4": -187.4, "CCSD(T)": -168.1, "range": "22.0 kJ/mol, 12% of their mean size", "signs": "agree"}, "of_which_zero_point_kJ_mol": 14.2, "reaction_entropy_at_298_K_J_mol_K": -148.2, "ωB97M-V_reaction_free_energy_at_1_bar_kJ_mol": {"100 °C": -109.8, "200 °C": -94.5, "300 °C": -79.5, "400 °C": -64.5}, "paths": [{"whole_spin": "singlet", "tries": 64, "path": "The lowest found. A lower one may exist.", "stages": [{"no_barrier": "On the potential the free reactants can fall together into the product with no barrier. ωB97X-D3(BJ) single points at 24 places on that approach, from +0 to -215 kJ/mol over those molecules in their lowest spins, show none over 4 kJ/mol, though one between two of them wouldn't show, and that functional and basis tend to bind more than ωB97M-V does."}]}], "rates": {"no_saddle": "The methods enter only by the reaction's free energy, so their agreement says nothing of the rate's error.", "°C": [100, 200, 300, 400], "log10_rate_constant_cm3_per_molecule_and_s": {"hard spheres": [-9.4, -9.3, -9.3, -9.2]}, "ωB97M-V_log10_chance_per_collision": [0.0, 0.0, 0.0, 0.0], "ωB97M-V_limited_at_300_°C_by": "the reactants' meeting, so this is only a ceiling, and the need to line up can make the real rate far lower"}, "doubts": ["A single product has to lose its energy in collisions, so at a reactor's low pressure the rate can be far lower, or the product may fall apart in another way."], "notes_on_the_results": {"doubts": ["In the product the parted bond is only 0.19 Å longer than it was, so some of it remains, as a bridge or as in a σ complex."]}, "run_times": ["search over shapes, conformers and spins, with the learned potential OrbMol-v2, 3 runs (3 to 7 atoms): 13 to 23 s each on 4 vCPUs (AMD EPYC, Intel Xeon).", "ωB97X-D3(BJ) relaxations and vibrations, and single points in four functionals, in PySCF, 2 runs (4 to 7 atoms): 132 to 613 s each on 8 vCPUs (AMD EPYC).", "ωB97X-D3(BJ) relaxations and vibrations, and single points in four functionals, in PySCF (3 atoms): 13 s on 4 vCPUs (AMD EPYC).", "search for a reaction's path, with the learned potential OrbMol-v2 (7 atoms): 120 s on 16 vCPUs (AMD EPYC).", "ωB97X-D3(BJ) single points along a path, in PySCF (7 atoms): 287 s on 8 vCPUs (AMD EPYC).", "CCSD(T) in a triple-zeta basis, and MP2 in that and a quadruple-zeta one, in PySCF (4 atoms): 346 s on 8 vCPUs (AMD EPYC).", "CCSD(T) in a triple-zeta basis, and MP2 in that and a quadruple-zeta one, in PySCF (3 atoms): 7 s on 4 vCPUs (AMD EPYC).", "CCSD(T) in a triple-zeta basis, and MP2 in that and a quadruple-zeta one, in PySCF (7 atoms): 747 s on 16 vCPUs (AMD EPYC)."]}